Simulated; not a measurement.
{"formula": "La3SiN3Se2", "space_group": "R-3", "property": "Bader charges", "method": {"name": "r²SCAN, with Bader's analysis of the density", "program": "our DFT code", "known_error": "In our tests on over 100 crystals, our DFT code's and VASP's mean charges of an element differed by 0.01 e in the median, and by about 0.3 e at most, in perchlorates, where our DFT code's match a calculation with all the electrons."}, "notes": ["Sites are numbered by element in the order of the structure's list, and are given only where an element's atoms differ by 0.05 e or more.", "A Bader charge is not an oxidation state: in a salt it's usually smaller, and in an alloy it also counts how the atoms share the space.", "Our own script averages the atoms' charges, and gives any maximum of the density on a bond between two like atoms of a non-metal or metalloid to those atoms.", "The remaining notes are on the crystal's structure and ground state.", "The gap in r²SCAN is typically 20 to 30% too narrow, by our tests."], "structure": {"cell": {"a": 19.208, "c": 10.622}, "sites": [["La", "18f", 0.0139, 0.1473, 0.1169], ["La", "18f", 0.0206, 0.2526, 0.8089], ["La", "18f", 0.0829, 0.8553, 0.5189], ["Si", "18f", 0.0076, 0.0932, 0.7026], ["N", "18f", 0.0073, 0.0914, 0.3292], ["N", "18f", 0.0094, 0.1188, 0.8648], ["N", "18f", 0.0191, 0.1784, 0.6278], ["Se", "18f", 0.042, 0.542, 0.6651], ["Se", "18f", 0.0406, 0.2887, 0.3079]], "relaxed_in": "r²SCAN", "starting_structure": "a guess, made by putting other elements into another crystal's structure, and relaxing or resizing it with learned potentials"}, "values": {"mean_charges_e": {"La": 1.92, "Si": 3.14, "N": -2.08, "Se": -1.33}, "charges_of_unlike_sites_e": {"La1": 1.91, "La2": 1.89, "La3": 1.96, "N1": -2.25, "N2": -2.0, "N3": -1.99}, "mean_basin_volumes_Å3": {"La": 21.1, "Si": 3.3, "N": 16.7, "Se": 35.9}}, "ground_state": {"method": "r²SCAN", "program": "our DFT code", "energy_above_hull_meV_per_atom": 0, "magnetic_order": "none"}, "run_times": {"this_property": ["Our DFT code, r²SCAN single point with Bader charges (54 atoms, 54 k-points): 85 s on 16 vCPUs (Intel Xeon)."]}}